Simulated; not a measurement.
{"property": "energy of slip along a plane", "host": "WSi2", "host_structure": "C11b", "slip": "slip by [1 0 0] on (0 1 0)", "series": ["The slip by [1 0 0] on (0 1 0) in C11b crystals", "Slip in C11b WSi2"], "definition": "It's the generalised stacking-fault energy: the excess over the perfect crystal, for each unit of area, as the crystal above a plane slips on that below. Its highest value is the unstable fault energy, and isn't a dislocation's Peierls barrier. On the straight path the atoms and the cell relax only along the normal. Its second half mirrors its first. No atom relaxes along the vector, and the plane keeps its smallest cell, so a lower route may exist. Where the plane has unlike gaps between its layers of atoms, the curve is for one of them, which the structure shows.", "method": "r²SCAN, with plane waves and PAW, in a leaning periodic cell of 42 atoms with no vacuum, and one slip plane in its 22 Å. The learned potential PET-MAD mapped 121 shifts, up to 1.1 Å to either side of the straight path. It found no route over 4% lower, and r²SCAN's top fell by under 2% when it was shaken and freed sideways. The plane waves faded out smoothly about a cutoff of 330 eV, with Gaussian smearing of 0.2 eV, and energies are taken to zero width. It was relaxed on 10×4×1 k-points, and its energy is on 17×7×2 (generalised). The DFT code's search for lower electronic states ran on each final structure, on the coarser mesh, and included magnetic ones. PBEsol, RPBE and LDA repeated the highest points as single points on r²SCAN's structures, at 330, 330 and 330 eV. The structures were scaled by 0.999 for PBEsol, 1.011 for RPBE and 0.993 for LDA, which brings the pure host to that functional's own volume. There is no spin–orbit coupling, and no vibration or temperature. Neighbours are listed out to 3.15 Å, or to 1.22 times the nearest one's distance if that is more.", "known_errors": "The energy of slip hasn't been checked against measurements. Cells half as long again moved six curves' tops by 0.3% on average. A search on a wider grid, with about four times the points, found no lower unbroken path for any of 20 curves drawn at random.", "geometry_r2SCAN": {"vector_in_the_printed_cells_ang": [-3.211, 0.0, 0.0], "its_length_ang": 3.211, "gap_between_the_atomic_planes_ang": 1.606}, "straight_path": {"highest_energy_mJ_per_m2": {"r2SCAN": 2384, "PBEsol": 2479, "RPBE": 2184, "LDA": 2488}, "agreement": "The methods agree on the sign. They span 304, or 13% of their mean size.", "its_share_of_the_vector": 0.5, "steepest_slope_r2SCAN_GPa": 25.1, "curve_r2SCAN": {"share_of_the_vector": [0.083, 0.167, 0.25, 0.333, 0.417, 0.5], "energy_mJ_per_m2": [328, 977, 1547, 1972, 2272, 2384], "restoring_stress_GPa": [21.68, 24.11, 18.3, 13.33, 7.53, 0.0], "expansion_along_the_normal_ang": [0.03, 0.11, 0.19, 0.26, 0.31, 0.34], "shortest_distance_across_the_plane_ang": ["W–Si 2.50", "W–Si 2.47", "W–Si 2.48", "W–Si 2.49", "Si–Si 2.49", "Si–Si 2.49"]}, "at_the_highest_point_r2SCAN": {"on_the_coarser_mesh_mJ_per_m2": 2360, "nearest_inequivalent_atoms": [{"element": "Si", "height_ang": -2.56, "neighbours_ang": "2 W at 2.515, 2 Si at 2.557, 1 Si at 2.578, 1 W at 2.614, 2 W at 2.644, 2 Si at 2.658", "bader_charge_e": -0.03}, {"element": "Si", "height_ang": -1.08, "neighbours_ang": "1 Si at 2.492, 1 W at 2.510, 2 Si at 2.557, 1 Si at 2.578, 2 W at 2.584, 1 W at 2.613, 1 Si at 3.140", "bader_charge_e": -0.07}, {"element": "Si", "height_ang": 1.03, "neighbours_ang": "1 Si at 2.492, 1 W at 2.510, 2 Si at 2.557, 1 Si at 2.578, 2 W at 2.584, 1 W at 2.613, 1 Si at 3.140", "bader_charge_e": -0.07}, {"element": "W", "height_ang": 1.08, "neighbours_ang": "2 Si at 2.510, 4 Si at 2.515, 2 Si at 2.613, 1 W at 3.103", "bader_charge_e": 0.14}, {"element": "Si", "height_ang": 2.52, "neighbours_ang": "2 W at 2.515, 2 Si at 2.557, 1 Si at 2.578, 1 W at 2.614, 2 W at 2.644, 2 Si at 2.658", "bader_charge_e": -0.03}, {"element": "W", "height_ang": 2.6, "neighbours_ang": "4 Si at 2.584, 4 Si at 2.594, 2 Si at 2.614", "bader_charge_e": 0.0}], "cell_ang": [[3.211, 0.0, 0.0], [0.0, 7.804, 0.0], [-1.606, 0.0, 22.815]], "atoms_ang": ["W 1.606 3.902 0.845", "Si 1.606 6.515 0.847", "Si 1.606 1.289 0.847", "W 0.000 0.000 2.448", "Si 0.000 2.613 2.452", "Si 0.000 5.191 2.452", "W 1.606 3.902 4.052", "Si 1.606 6.515 4.058", "Si 1.606 1.289 4.058", "W 0.000 0.000 5.655", "Si 0.000 2.613 5.665", "Si 0.000 5.191 5.665", "W 1.606 3.902 7.250", "Si 1.606 6.515 7.255", "Si 1.606 1.289 7.255", "W 0.000 0.000 8.833", "Si 0.000 2.613 8.909", "Si 0.000 5.191 8.909", "W 1.606 3.902 10.352", "Si 1.606 6.515 10.395", "Si 1.606 1.289 10.395", "W 1.606 0.000 12.548", "Si 1.606 2.613 12.506", "Si 1.606 5.191 12.506", "W 0.000 3.902 14.068", "Si 0.000 6.515 13.992", "Si 0.000 1.289 13.992", "W 1.606 0.000 15.651", "Si 1.606 2.613 15.646", "Si 1.606 5.191 15.646", "W 0.000 3.902 17.246", "Si 0.000 6.515 17.235", "Si 0.000 1.289 17.235", "W 1.606 0.000 18.848", "Si 1.606 2.613 18.843", "Si 1.606 5.191 18.843", "W 0.000 3.902 20.453", "Si 0.000 6.515 20.449", "Si 0.000 1.289 20.449", "W 1.606 0.000 22.055", "Si 1.606 2.613 22.054", "Si 1.606 5.191 22.054"]}}, "perfect_crystal_r2SCAN": {"space_group": "I4/mmm (139)", "unstrained_cell_to_which_the_indices_refer": {"a_ang": 3.211, "b_ang": 3.211, "c_ang": 7.804, "alpha": 90.0, "beta": 90.0, "gamma": 90.0}, "bulk_modulus_at_fixed_shape_and_sites_GPa": 237, "atoms": [{"element": "W", "neighbours_ang": "10 Si at 2.611", "bader_charge_e": 0.08}, {"element": "Si", "neighbours_ang": "1 Si at 2.578, 5 W at 2.611, 4 Si at 2.629", "bader_charge_e": -0.04}]}, "run_times": ["r²SCAN relaxation of the perfect crystal, in the DFT code (3 atoms): 45 s on 8 vCPUs (AMD EPYC).", "a search of paths of slip on the learned potential PET-MAD (24 atoms): 32 s on 16 vCPUs (AMD EPYC).", "r²SCAN single points of the perfect crystal, in the DFT code (42 atoms): 83 s on 8 vCPUs (AMD EPYC).", "r²SCAN relaxations and single points along a slip, in the DFT code, 7 runs (42 atoms): 80 to 177 s each on 16 vCPUs (AMD EPYC).", "PBEsol search for the perfect crystal's volume, in the DFT code (3 atoms): 11 s on 8 vCPUs (AMD EPYC).", "PBEsol single points on r²SCAN's structures, in the DFT code (42 atoms): 67 s on 16 vCPUs (AMD EPYC).", "RPBE search for the perfect crystal's volume, in the DFT code (3 atoms): 21 s on 8 vCPUs (AMD EPYC).", "RPBE single points on r²SCAN's structures, in the DFT code (42 atoms): 71 s on 16 vCPUs (AMD EPYC).", "LDA search for the perfect crystal's volume, in the DFT code (3 atoms): 15 s on 8 vCPUs (AMD EPYC).", "LDA single points on r²SCAN's structures, in the DFT code (42 atoms): 102 s on 16 vCPUs (AMD EPYC)."]}